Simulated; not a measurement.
{"material": "R-3c LaAlO₃(11-20) on F-43m ZnTe(110)", "family": "junctions of semiconductors and insulators", "design": {"substrate": "ZnTe", "film": "LaAlO3", "fit": 1}, "method": "One abrupt interface between two stoichiometric slabs in vacuum, at 0 K, with the film strained to the substrate. Indices are on the axes of each space group's standard setting. Each crystal was relaxed beforehand in r²SCAN+rVV10 in VASP. The learned potential PET-MAD ranked its faces and endings, and with D3 chose the arrangement, and but for magnetic metals and some other magnets set the film's thinning and inner displacements and each slab's far face, which DFT holds as they are. r²SCAN+rVV10 in our DFT code (PAW, 480 eV, dipole correction) relaxed up to 6 Å on each side of the interface, and the same atoms of each slab alone, for up to three pairs of endings. The values are those of the pair with the highest work of separation less the cost of its two cuts, which is the potential's less what the bare slabs gain in DFT. Band edges are those of the unstrained bulk crystals in HSE06, plus any spin–orbit shift from r²SCAN in VASP, lined up by the atoms' potentials in each slab's middle, and followed to the interface along any field there.", "check_against_measurements": {"summary": "The valence offsets were compared with published measurements on 103 pairs, whatever face was measured, and the conduction offsets on 40, many of them derived from measured gaps. They were 0.91 and 0.93 eV off (root mean square). Half of the valence offsets were within 0.38 eV, but 19 missed by over 1 eV, and the worst by 3.9 eV. Sorted afterwards, those with a face that is said to be made neutral by a partly filled plane, or with a warning of a field, did no better than predicting no change, and those with a gap of over 6 eV were about 1.2 eV off. The work and the dipole are unchecked. About a fifth of the library was added after this comparison: most of its magnets, ordered alloys and semimetals, every crystal of over 24 atoms, and those with Pr, Nd or a noble gas.", "properties": {"valence offset": {"bar": "missed, with a mean error in a change of 0.92 eV, against a bar of 0.35 and 1.76 for predicting no change", "least_change_taken_as_resolved": "0.95 eV"}, "conduction offset": {"bar": "missed, with a mean error in a change of 0.70 eV, against a bar of 0.35 and 1.42 for predicting no change", "least_change_taken_as_resolved": "0.95 eV"}}}, "known_limit": "Our DFT code often warns that a k-mesh, which is shifted off Γ, lacks the crystal's symmetry. For 107 bulk crystals with that warning, the HSE06 gaps were within 0.1 eV of VASP's. Its effect on the slabs is untested.", "warnings": ["Nothing tests how far the two crystals would react in time, or whether this interface could be grown. Other faces, endings or oxygen contents can give very different values."], "caution": "Some of these results are doubtful; see the notes after them.", "substrate": {"formula": "ZnTe", "space_group": "F-43m", "lattice_lengths_A": [6.085, 6.085, 6.085], "face": "(110)", "cells_in_the_ending": 1, "outer_planes_before_relaxing": "ZnTe, ZnTe at 2.2 Å", "on_the_relaxed_bare_face": "each element's outermost atom lies at a depth of 0.0 Å for Te and 0.7 Å for Zn", "hse06_gap_eV": 2.03, "r2scan_rvv10_gap_without_spin_orbit_coupling_eV": 1.83, "spin_orbit_coupling_included": true, "bare_ionisation_energy_eV": 5.37, "bare_electron_affinity_eV": 3.34}, "film": {"formula": "LaAlO3", "space_group": "R-3c", "lattice_lengths_A": [5.35, 5.35, 13.066], "face": "(11-20)", "cells_in_the_ending": 1, "outer_planes_before_relaxing": "O₂, La₂Al₂O at 1.2 Å, O at 1.4 Å, O₄ at 2.6 Å (the cut goes through a plane of O₄, and leaves it partly filled, with O₂)", "on_the_relaxed_bare_face": "each element's outermost atom lies at a depth of 0.0 Å for O, 0.9 Å for La and 1.1 Å for Al", "note": "The lattice lengths are the unstrained crystal's, and the bare levels the strained film's.", "hse06_gap_eV": 5.24, "r2scan_rvv10_gap_without_spin_orbit_coupling_eV": 4.34, "spin_orbit_coupling_included": true, "bare_ionisation_energy_eV": 7.6, "bare_electron_affinity_eV": 2.36}, "fit": "2 cells of LaAlO₃(11-20) on 3 of ZnTe(110), with [2-201] along [1-1-2], in 78.6 Å² and 194 atoms; the film is strained by −1.2% and −1.5% in the plane and +0.8% along its normal", "values": {"valence_offset_eV": -3.03, "conduction_offset_eV": 0.18, "work_of_separation_J_per_m2": 0.67, "shortest_distance_across_A": 1.97, "interface_dipole_eV": -0.81, "alignment": "straddling (type I), with the lower conduction edge in ZnTe and the higher valence edge in ZnTe"}, "standard_errors": {}, "definitions": {"valence_offset_eV": "The film's valence edge less the substrate's.", "conduction_offset_eV": "The film's conduction edge less the substrate's.", "work_of_separation_J_per_m2": "The energy to part the interface into two relaxed slabs, with the film still strained.", "shortest_distance_across_A": "The shortest distance between an atom of the substrate and one of the film.", "interface_dipole_eV": "How far joining raises the film's levels against the substrate's, from where a common vacuum level puts them."}, "search": ["the learned potential PET-MAD, with D3's dispersion, relaxed 64 placings of 3 pairs of endings, and has a work of separation of 0.77 J/m² for this one", "ZnTe ends, before relaxing and in one cell of its face, in ZnTe, ZnTe at 2.2 Å", "LaAlO₃ ends, before relaxing and in one cell of its face, in O₂, La₂Al₂O at 1.2 Å, O at 1.4 Å, O₄ at 2.6 Å (the cut goes through a plane of O₄, and leaves it partly filled, with O₂)"], "other_endings": ["in the same DFT with LaAlO₃ ending in O₂, La₂Al₂O at 1.4 Å, O at 1.6 Å, O₄ at 2.8 Å (the cut goes through a plane of O₄, and leaves it partly filled, with O₂), which ranks 0.05 J/m² behind: valence offset −2.90 eV, conduction offset +0.31 eV, dipole −0.61 eV and work of separation 0.67 J/m², with a bare ionisation energy of 7.66 eV for LaAlO₃ and O–Zn nearest across (its joined cell's furthest atom, of Zn, moved 0.66 Å)", "in the same DFT with LaAlO₃ ending in O₂, La₂Al₂O at 1.4 Å, O at 1.6 Å, O₄ at 2.8 Å (the cut goes through a plane of O₄, and leaves it partly filled, with O₂), which ranks 0.35 J/m² behind: valence offset −2.53 eV, conduction offset +0.68 eV, dipole −0.42 eV and work of separation 0.45 J/m², with a bare ionisation energy of 7.48 eV for LaAlO₃ and O–Zn nearest across (its joined cell's furthest atom, of Zn, moved 0.83 Å)"], "bonding": "shortest distance across 1.97 Å (O–Zn, the film's atom first); contacts within 1.17 times their covalent radii and 0.7 Å of both atoms' shortest: O–Zn 3.8 per nm² at 1.97–2.01 Å, La–Te 5.1 per nm² at 3.23–3.61 Å", "structure": {"cell_A": [[4.303, 6.085, 0.0], [-8.606, 6.085, 0.0], [0.0, 0.0, 51.2]], "symbols": "Zn Te Zn Te Zn Te Zn Te Zn Te Zn Te Zn Te Zn Te Zn Te Zn Te Zn Te Zn Te Zn Te Zn Te Zn Te Zn Te Zn Te Zn Te Zn Te Zn Te Zn Te Zn Te Zn Te Zn Te Zn Te Zn Te Zn Te O O O La La Al Al O O O O O O La La Al Al O O O O O O La La Al Al O O O O O O La La Al Al O O O O O O La La Al Al O O O O O O La La Al Al O O O O O O La La Al Al O O O O O O La La Al Al O O O O O O La La Al Al O O O O O O La La Al Al O O O O O O La La Al Al O O O O O O La La Al Al O O O O O O La La Al Al O O O O O O La La Al Al O O O", "substrate_atoms": 54, "positions_from_the_learned_potential_A": [[-4.31, 5.62, 7.6], [-2.15, 10.49, 6.87], [-2.15, 9.14, 9.13], [-4.31, 7.61, 9.23], [-4.3, 12.16, 11.38], [-2.15, 10.63, 11.34], [-2.15, 9.13, 13.5], [-4.3, 7.61, 13.5], [-4.3, 6.09, 15.65], [-2.15, 10.65, 15.65], [-2.15, 9.13, 17.81], [-4.3, 7.61, 17.81], [-4.3, 6.07, 19.96], [-2.19, 10.67, 19.93], [-2.18, 9.04, 21.98], [-4.39, 7.6, 22.11], [-4.35, 5.91, 24.11], [-2.06, 10.24, 24.29], [-4.31, 11.7, 7.6], [2.15, 4.4, 6.87], [2.15, 3.06, 9.13], [-0.0, 1.53, 9.23], [0.0, 6.07, 11.38], [2.15, 4.55, 11.34], [-6.45, 9.13, 13.5], [-0.0, 1.52, 13.5], [0.0, 0.0, 15.65], [2.15, 4.56, 15.65], [2.15, 3.04, 17.81], [-0.0, 1.52, 17.81], [-0.02, 0.05, 20.0], [2.16, 4.57, 19.88], [2.04, 3.0, 21.96], [0.01, 1.42, 22.25], [-4.31, 11.56, 24.12], [1.87, 4.74, 23.87], [-0.01, 5.62, 7.6], [-2.15, 4.4, 6.87], [-2.15, 3.06, 9.13], [-0.0, 7.61, 9.23], [-4.3, 6.07, 11.38], [-2.15, 4.55, 11.34], [-2.15, 3.04, 13.5], [0.0, 7.61, 13.5], [-0.0, 6.09, 15.65], [-2.15, 4.56, 15.65], [-2.15, 3.04, 17.81], [-0.0, 7.61, 17.81], [0.04, 6.09, 19.95], [-2.11, 4.58, 19.98], [-2.02, 3.11, 22.19], [0.07, 7.76, 21.98], [-0.01, 6.62, 24.3], [-2.0, 4.73, 24.33], [2.4, 6.24, 44.33], [-6.75, 8.19, 44.33], [-6.47, 5.69, 43.44], [-0.02, 1.13, 43.39], [2.13, 4.18, 43.34], [-5.58, 7.32, 43.22], [-3.07, 10.15, 43.22], [-4.33, 8.74, 43.3], [-4.37, 11.11, 42.17], [0.02, 3.32, 42.17], [-6.4, 7.85, 41.72], [2.05, 6.58, 41.72], [2.13, 4.17, 40.7], [-4.32, 8.74, 40.6], [-6.47, 5.69, 40.57], [3.2, 5.69, 40.6], [1.06, 2.66, 40.6], [-0.02, 1.13, 40.5], [-0.05, 3.53, 39.35], [-4.29, 10.9, 39.35], [2.16, 6.32, 39.13], [-6.51, 8.1, 39.13], [-6.48, 5.69, 38.05], [-0.02, 1.13, 37.91], [2.13, 4.17, 37.9], [-5.4, 7.21, 37.9], [-3.25, 10.26, 37.9], [-4.32, 8.74, 37.75], [-4.3, 11.13, 36.6], [-0.04, 3.3, 36.6], [-6.5, 7.87, 36.51], [2.15, 6.56, 36.51], [2.13, 4.17, 35.35], [-4.32, 8.74, 35.22], [-6.47, 5.69, 35.2], [3.21, 5.69, 35.21], [1.05, 2.65, 35.21], [-0.02, 1.13, 35.06], [0.0, 3.52, 33.91], [-4.35, 10.91, 33.9], [2.11, 6.35, 33.81], [-6.45, 8.08, 33.81], [-6.48, 5.69, 32.66], [-0.02, 1.13, 32.52], [2.13, 4.17, 32.5], [-5.4, 7.21, 32.51], [-3.25, 10.26, 32.51], [-4.32, 8.74, 32.36], [-4.35, 11.13, 31.27], [0.01, 3.29, 31.3], [-6.44, 7.87, 31.08], [2.11, 6.56, 31.08], [2.12, 4.18, 29.94], [-4.33, 8.75, 29.86], [-6.46, 5.7, 29.83], [3.22, 5.68, 29.84], [1.04, 2.66, 29.85], [-0.01, 1.12, 29.76], [-0.16, 3.52, 28.73], [-4.23, 10.89, 28.69], [2.19, 6.35, 28.32], [-6.52, 8.11, 28.32], [-6.46, 5.74, 27.24], [-0.01, 1.17, 27.23], [2.12, 4.16, 27.02], [-0.97, 4.06, 27.15], [-3.36, 10.37, 27.17], [0.03, 5.63, 27.11], [-4.5, 11.35, 26.1], [0.24, 3.11, 26.18], [-1.9, 9.28, 44.33], [-2.44, 5.15, 44.33], [-2.17, 2.65, 43.44], [-4.32, 4.17, 43.39], [-2.17, 7.22, 43.34], [-1.28, 4.28, 43.22], [1.23, 7.11, 43.22], [-0.02, 5.7, 43.3], [-0.06, 8.07, 42.17], [-4.28, 6.37, 42.17], [-2.1, 4.81, 41.72], [-2.25, 9.62, 41.72], [-2.17, 7.21, 40.7], [-0.02, 5.69, 40.6], [-2.17, 2.65, 40.57], [-1.1, 8.73, 40.6], [-3.25, 5.7, 40.6], [-4.33, 4.17, 40.5], [-4.35, 6.57, 39.35], [0.01, 7.86, 39.35], [-2.14, 9.37, 39.13], [-2.21, 5.06, 39.13], [-2.17, 2.65, 38.05], [-4.32, 4.17, 37.91], [-2.17, 7.21, 37.9], [-1.1, 4.17, 37.9], [1.05, 7.21, 37.9], [-0.02, 5.69, 37.75], [0.0, 8.08, 36.6], [-4.35, 6.35, 36.6], [-2.2, 4.83, 36.51], [-2.15, 9.6, 36.51], [-2.17, 7.21, 35.35], [-0.02, 5.69, 35.22], [-2.17, 2.65, 35.2], [-1.1, 8.74, 35.21], [-3.25, 5.69, 35.21], [-4.32, 4.17, 35.06], [-4.3, 6.56, 33.91], [-0.04, 7.87, 33.9], [-2.2, 9.39, 33.81], [-2.15, 5.04, 33.81], [-2.17, 2.65, 32.66], [-4.32, 4.17, 32.52], [-2.17, 7.21, 32.5], [-1.1, 4.17, 32.51], [1.05, 7.21, 32.51], [-0.02, 5.69, 32.36], [-0.04, 8.1, 31.24], [-4.29, 6.32, 31.26], [-2.15, 4.81, 31.03], [-2.19, 9.61, 31.04], [-2.16, 7.21, 29.9], [-0.02, 5.69, 29.84], [-2.19, 2.64, 29.83], [-1.09, 8.74, 29.78], [-3.25, 5.69, 29.79], [-4.33, 4.17, 29.64], [-4.35, 6.61, 28.66], [-0.0, 7.86, 28.6], [-2.09, 9.37, 28.15], [-2.27, 5.06, 28.16], [-2.21, 2.61, 27.21], [-4.29, 4.12, 26.99], [-2.17, 7.21, 26.96], [-5.27, 7.17, 27.25], [0.95, 7.23, 27.23], [-4.36, 8.78, 26.99], [-0.06, 7.86, 25.85], [-4.21, 6.37, 26.02]], "relaxed_positions_A": [[-4.31, 5.62, 7.6], [-2.15, 10.49, 6.87], [-2.15, 9.14, 9.13], [-4.31, 7.61, 9.23], [-4.3, 12.16, 11.38], [-2.15, 10.63, 11.34], [-2.15, 9.13, 13.5], [-4.3, 7.61, 13.5], [-4.3, 6.09, 15.65], [-2.15, 10.65, 15.65], [-2.15, 9.13, 17.81], [-4.3, 7.61, 17.81], [-4.3, 6.07, 19.97], [-2.19, 10.69, 19.92], [-2.17, 9.04, 21.94], [-4.38, 7.61, 22.11], [-4.34, 5.94, 24.11], [-2.05, 10.27, 24.24], [-4.31, 11.7, 7.6], [2.15, 4.4, 6.87], [2.15, 3.06, 9.13], [-0.0, 1.53, 9.23], [0.0, 6.07, 11.38], [2.15, 4.55, 11.34], [-6.45, 9.13, 13.5], [0.0, 1.52, 13.5], [0.0, 0.0, 15.65], [2.15, 4.56, 15.65], [2.15, 3.04, 17.81], [0.0, 1.52, 17.81], [-0.02, 0.06, 20.01], [2.17, 4.57, 19.88], [2.03, 3.01, 21.96], [0.02, 1.42, 22.27], [-4.31, 11.53, 24.12], [1.87, 4.76, 23.87], [-0.01, 5.62, 7.6], [-2.15, 4.4, 6.87], [-2.15, 3.06, 9.13], [-0.0, 7.61, 9.23], [-4.3, 6.07, 11.38], [-2.15, 4.55, 11.34], [-2.15, 3.04, 13.5], [0.0, 7.61, 13.5], [0.0, 6.09, 15.65], [-2.15, 4.56, 15.65], [-2.15, 3.04, 17.81], [0.0, 7.61, 17.81], [0.04, 6.09, 19.95], [-2.11, 4.58, 19.99], [-2.0, 3.11, 22.18], [0.08, 7.76, 21.97], [-0.02, 6.64, 24.3], [-2.0, 4.75, 24.32], [2.4, 6.23, 44.36], [-6.75, 8.19, 44.36], [-6.48, 5.69, 43.47], [-0.02, 1.12, 43.42], [2.13, 4.17, 43.36], [-5.58, 7.32, 43.25], [-3.07, 10.15, 43.25], [-4.33, 8.73, 43.33], [-4.37, 11.1, 42.19], [0.02, 3.32, 42.19], [-6.41, 7.85, 41.75], [2.05, 6.57, 41.74], [2.13, 4.16, 40.73], [-4.33, 8.73, 40.62], [-6.48, 5.69, 40.59], [3.2, 5.68, 40.63], [1.05, 2.65, 40.63], [-0.03, 1.12, 40.52], [-0.05, 3.52, 39.38], [-4.3, 10.9, 39.38], [2.16, 6.32, 39.16], [-6.52, 8.1, 39.16], [-6.48, 5.69, 38.08], [-0.02, 1.12, 37.94], [2.13, 4.16, 37.92], [-5.4, 7.21, 37.93], [-3.25, 10.25, 37.93], [-4.33, 8.73, 37.78], [-4.3, 11.12, 36.63], [-0.05, 3.3, 36.63], [-6.5, 7.86, 36.54], [2.15, 6.55, 36.53], [2.13, 4.16, 35.38], [-4.33, 8.73, 35.24], [-6.48, 5.69, 35.23], [3.2, 5.69, 35.23], [1.05, 2.64, 35.23], [-0.02, 1.12, 35.08], [-0.0, 3.51, 33.93], [-4.35, 10.9, 33.93], [2.1, 6.34, 33.84], [-6.46, 8.08, 33.84], [-6.48, 5.69, 32.68], [-0.02, 1.12, 32.55], [2.13, 4.16, 32.53], [-5.4, 7.21, 32.54], [-3.25, 10.25, 32.54], [-4.33, 8.73, 32.39], [-4.36, 11.13, 31.3], [0.01, 3.27, 31.32], [-6.44, 7.86, 31.09], [2.1, 6.56, 31.09], [2.12, 4.17, 29.96], [-4.33, 8.74, 29.86], [-6.46, 5.7, 29.84], [3.21, 5.68, 29.85], [1.04, 2.66, 29.86], [-0.01, 1.12, 29.77], [-0.16, 3.52, 28.74], [-4.23, 10.88, 28.7], [2.19, 6.34, 28.32], [-6.52, 8.1, 28.33], [-6.46, 5.73, 27.27], [-0.02, 1.16, 27.23], [2.12, 4.15, 27.03], [-0.97, 4.05, 27.16], [-3.37, 10.36, 27.19], [0.02, 5.63, 27.12], [-4.5, 11.33, 26.11], [0.24, 3.11, 26.19], [-1.91, 9.27, 44.36], [-2.45, 5.14, 44.36], [-2.17, 2.64, 43.47], [-4.33, 4.17, 43.42], [-2.18, 7.21, 43.36], [-1.28, 4.27, 43.25], [1.23, 7.1, 43.25], [-0.03, 5.69, 43.33], [-0.07, 8.06, 42.19], [-4.29, 6.36, 42.19], [-2.1, 4.8, 41.75], [-2.25, 9.61, 41.74], [-2.18, 7.21, 40.73], [-0.02, 5.69, 40.62], [-2.17, 2.65, 40.59], [-1.1, 8.72, 40.63], [-3.25, 5.69, 40.63], [-4.33, 4.17, 40.52], [-4.36, 6.57, 39.38], [0.01, 7.85, 39.38], [-2.14, 9.36, 39.16], [-2.21, 5.06, 39.16], [-2.18, 2.64, 38.08], [-4.33, 4.16, 37.94], [-2.17, 7.21, 37.92], [-1.1, 4.16, 37.93], [1.05, 7.21, 37.93], [-0.02, 5.69, 37.78], [-0.0, 8.08, 36.63], [-4.35, 6.34, 36.63], [-2.2, 4.82, 36.54], [-2.15, 9.6, 36.53], [-2.18, 7.21, 35.38], [-0.02, 5.69, 35.24], [-2.17, 2.64, 35.23], [-1.1, 8.73, 35.23], [-3.25, 5.69, 35.23], [-4.33, 4.16, 35.08], [-4.3, 6.56, 33.93], [-0.05, 7.86, 33.93], [-2.2, 9.38, 33.84], [-2.15, 5.03, 33.84], [-2.18, 2.64, 32.68], [-4.33, 4.16, 32.55], [-2.17, 7.21, 32.53], [-1.1, 4.16, 32.54], [1.05, 7.21, 32.54], [-0.02, 5.69, 32.39], [-0.04, 8.11, 31.27], [-4.3, 6.3, 31.29], [-2.15, 4.8, 31.05], [-2.2, 9.61, 31.06], [-2.17, 7.2, 29.93], [-0.03, 5.68, 29.84], [-2.19, 2.63, 29.84], [-1.1, 8.73, 29.8], [-3.26, 5.68, 29.8], [-4.33, 4.17, 29.65], [-4.35, 6.61, 28.68], [-0.0, 7.85, 28.62], [-2.1, 9.36, 28.17], [-2.27, 5.05, 28.18], [-2.21, 2.61, 27.22], [-4.3, 4.11, 27.0], [-2.18, 7.2, 26.97], [-5.27, 7.16, 27.26], [0.94, 7.23, 27.24], [-4.37, 8.77, 27.02], [-0.08, 7.87, 25.87], [-4.22, 6.37, 26.03]], "largest_force_eV_per_A": 0.07}, "notes_on_the_results": {"warnings": ["LaAlO₃'s bare levels, and so the dipole, are those of its partly filled plane, and may be far from a real surface's. So may the line-up, where the crystals hardly bond."]}, "run_times": ["structure search with the learned potential PET-MAD and D3 (194 atoms): 687 s on 16 vCPUs (AMD EPYC).", "r²SCAN+rVV10 potentials and edges of a bulk crystal in our DFT code, 2 runs (2 to 10 atoms): 4 to 9 s each on 16 vCPUs (AMD EPYC, Intel Xeon).", "HSE06 band edges of a bulk crystal in our DFT code, 2 runs (2 to 10 atoms): 6 to 26 s each on 16 vCPUs (AMD EPYC, Intel Xeon).", "r²SCAN+rVV10 relaxation of a slab in our DFT code, 7 runs (54 to 194 atoms): 32 to 775 s each on 16 vCPUs (AMD EPYC, Intel Xeon).", "r²SCAN+rVV10 single point of a slab in our DFT code, 7 runs (54 to 194 atoms): 30 to 263 s each on 16 vCPUs (AMD EPYC)."]}